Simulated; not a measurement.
{"property": "energy of a planar fault in a random alloy", "host": "Ru", "host_structure": "hcp", "alloy": "Ru(1−x)Rh(x) at x = 0.167", "fault": "midpoint of the slip by 1/3[1 -1 0 0] on (0 0 0 1)", "series": ["The midpoint of the slip by 1/3[1 -1 0 0] on (0 0 0 1) in hcp Ru(1−x)Rh(x)"], "definition": "The energy is the excess over the same cell before it slips, for each unit of area. The midpoint lies at or near the top of the slip's barrier. It's the mean over six planes, each slipped in turn, with no atoms changing places, and so with no segregation. The alloy is taken as random, in the host's structure, and needn't be stable so.", "method": "r²SCAN, with plane waves and PAW, in a leaning periodic cell of 72 atoms with no vacuum, and one fault in its 13 Å. The cell is a special quasirandom one of our own making, with as many guests in each plane, annealed so that their pairs, and the changes in those on slipping, are near a random alloy's. Its volume and c/a and atoms were relaxed. After each slip the atoms and the cell's height relaxed again, with each atomic plane's centre held sideways. The plane waves faded out smoothly about a cutoff of 450 eV, with Gaussian smearing of 0.2 eV, and energies are taken to zero width. It was relaxed on 3×3×2 k-points, and its energy is on 6×6×4. The DFT code's search for lower electronic states ran on each final structure, on the coarser mesh, and included magnetic ones. PBEsol and RPBE repeated every slip as single points on r²SCAN's structures, at 360 and 360 eV. The structures were scaled by 0.996 for PBEsol and 1.011 for RPBE, which brings the pure host to that functional's own volume. There is no spin–orbit coupling, and no vibration or temperature. r²SCAN took 3 such cells, from different seeds, and the energy is their mean. The other methods took the first alone, and add r²SCAN's change from that to the mean. The details below are the first's.", "known_errors": "The energy of slip hasn't been checked against measurements. Denser k-meshes moved three metallic alloys' energies by about 2 mJ/m² or less, which is up to a third of a small one. Six pure metals in this short cell were within 3 mJ/m² of their own records, which is 16% for Ag. Dilute cells from different seeds can be alike, and then understate the error. ", "fault_energy_mJ_per_m2": {"r2SCAN": 883, "PBEsol": 917, "RPBE": 790}, "agreement": "The methods agree on the sign. They span 127, or 15% of their mean size.", "by_cell_r2SCAN_mJ_per_m2": [882, 884, 883], "by_slip_mJ_per_m2": {"r2SCAN": [884, 872, 884, 882, 884, 887], "PBEsol": [917, 907, 917, 916, 918, 920], "RPBE": [790, 780, 792, 790, 791, 793]}, "standard_deviation_of_single_slips_r2SCAN_mJ_per_m2": 5.3, "at_the_fault_r2SCAN": {"on_the_coarser_mesh_mJ_per_m2": 835, "expansion_along_the_normal_ang": 0.1, "bonds_across_a_plane": {"Rh–Rh": {"count": 0.7, "mean_ang": 2.66}, "Rh–Ru": {"count": 6.7, "mean_ang": 2.658}, "Ru–Ru": {"count": 16.7, "mean_ang": 2.667}}}, "before_the_slip_r2SCAN": {"a_ang": 2.704, "c_ang": 4.273, "a_over_the_host's": 1.0, "bonds_in_the_cell": {"Rh–Rh": {"count": 12.0, "mean_ang": 2.694}, "Rh–Ru": {"count": 120.0, "mean_ang": 2.682}, "Ru–Ru": {"count": 300.0, "mean_ang": 2.672}}, "mean_bader_charges_e": {"Rh": -0.19, "Ru": 0.04}, "cell_ang": [[8.112, -4.684, 0.0], [0.0, 9.367, 0.0], [0.0, 0.0, 12.82]], "atoms_ang": ["Rh 1.356 0.785 1.067", "Ru 2.713 3.125 1.052", "Ru 4.063 0.783 1.094", "Ru 5.405 3.134 1.068", "Ru 6.763 0.767 1.075", "Rh -0.004 7.796 1.066", "Ru 1.351 5.453 1.072", "Ru 2.711 -1.568 1.081", "Ru 4.050 5.464 1.043", "Ru 5.412 -1.555 1.065", "Ru 6.749 -3.893 1.059", "Ru -0.007 3.126 1.070", "Ru 2.699 1.557 3.212", "Rh 4.046 3.902 3.186", "Ru 5.418 1.552 3.193", "Ru 6.773 3.902 3.209", "Ru -0.004 6.237 3.215", "Ru 1.347 -0.786 3.225", "Ru 2.686 6.255 3.192", "Ru 4.054 -0.774 3.211", "Rh 5.410 -3.109 3.198", "Ru 6.768 -0.777 3.205", "Ru 0.008 1.558 3.213", "Ru 1.350 3.898 3.208", "Ru 1.351 0.776 5.335", "Ru 2.693 3.112 5.346", "Ru 4.058 0.778 5.317", "Rh 5.417 3.120 5.338", "Ru 6.771 0.768 5.335", "Ru 0.009 7.806 5.349", "Ru 1.344 5.461 5.339", "Ru 2.695 -1.558 5.337", "Rh 4.045 5.478 5.358", "Ru 5.416 -1.547 5.358", "Ru 6.768 -3.894 5.347", "Ru -0.005 3.120 5.339", "Rh 2.698 1.557 7.472", "Ru 4.053 3.921 7.500", "Rh 5.421 1.559 7.484", "Ru 6.762 3.919 7.487", "Ru 0.007 6.237 7.481", "Ru 1.343 -0.791 7.460", "Ru 2.697 6.244 7.477", "Ru 4.054 -0.788 7.468", "Ru 5.413 -3.119 7.492", "Ru 6.771 -0.785 7.481", "Ru -0.012 1.559 7.468", "Ru 1.350 3.907 7.476", "Rh 1.344 0.784 9.624", "Ru 2.715 3.132 9.622", "Ru 4.074 0.788 9.616", "Ru 5.409 3.132 9.613", "Ru 6.768 0.772 9.620", "Ru -0.015 7.800 9.613", "Ru 1.351 5.455 9.614", "Rh 2.702 -1.570 9.608", "Ru 4.052 5.464 9.621", "Ru 5.422 -1.558 9.604", "Ru 6.755 -3.896 9.614", "Ru -0.001 3.125 9.614", "Ru 2.699 1.566 11.745", "Ru 4.052 3.915 11.746", "Rh 5.421 1.572 11.759", "Ru 6.760 3.915 11.745", "Ru 0.010 6.231 11.740", "Ru 1.342 -0.790 11.750", "Ru 2.695 6.236 11.766", "Rh 4.053 -0.781 11.761", "Ru 5.411 -3.121 11.747", "Ru 6.775 -0.788 11.750", "Ru -0.011 1.559 11.758", "Ru 1.355 3.897 11.753"]}, "run_times": ["r²SCAN relaxation of the perfect crystal, in the DFT code (2 atoms): 19 s on 8 vCPUs (AMD EPYC).", "r²SCAN relaxation and single point of the perfect alloy, in the DFT code, 3 runs (72 atoms): 689 to 776 s each on 16 vCPUs (AMD EPYC).", "r²SCAN relaxation and single point of the alloy, slipped on one plane, in the DFT code, 18 runs (72 atoms): 558 to 785 s each on 16 vCPUs (AMD EPYC).", "PBEsol search for the perfect crystal's volume, in the DFT code (2 atoms): 7 s on 8 vCPUs (AMD EPYC).", "PBEsol single points on r²SCAN's structures, in the DFT code, 7 runs (72 atoms): 178 to 290 s each on 16 vCPUs (AMD EPYC).", "RPBE search for the perfect crystal's volume, in the DFT code (2 atoms): 9 s on 8 vCPUs (AMD EPYC).", "RPBE single points on r²SCAN's structures, in the DFT code, 7 runs (72 atoms): 189 to 274 s each on 16 vCPUs (AMD EPYC)."]}